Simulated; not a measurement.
{"formula": "LaPtGeO", "space_group": "P4/nmm", "property": "orbital make-up of the electronic states", "method": {"name": "r²SCAN, with Löwdin's projections of the states", "program": "our DFT code", "known_error": "In our tests on 61 crystals, our DFT code and VASP agreed within 0.05 eV on a centre and 1 point on a share nine times in ten, but another choice of orbitals often changes a share by 10 to 60% of itself, and typically moves a centre by 0.1 eV, or by 0.3 for an early metal's d and 0.7 for a metal's p."}, "notes": ["Our DFT code projects the states on free atoms' orbitals, made orthogonal by Löwdin's method, and our own script averages over energy, so counts and shares are approximate.", "A shell's centre is the mean energy of the middle 80% of its filled states, over all its element's atoms, and its marks are the means around their 10% and 90% points. Its count includes its share of the bonds, so a formally empty shell has one too.", "What a shell has below the lowest energy that is counted, as in the 2s bands of N, O and F, is left out, so its count can be short.", "Energies are from the Fermi level, and states are counted down to −12 eV, or −17 for Ge 4s. A shell may have gaps between its marks, so its centre is a mean and needn't be a level. Weight in a distant band can pull a mark far out, and the centre too.", "Densities of states are of both spins, and are converged to about 5%, except beside narrow peaks and in dips. Those at the Fermi level are averaged over about 0.1 eV, so beside a steep edge they take in its tail.", "The rest of the states lies in shells that aren't named, such as most elements' outer s, or in no orbital, as between the atoms. Most metals' empty p shells aren't projected on, so their neighbours' counts and shares take in part of that weight.", "The d shell of La is wide enough to take in part of the neighbours' states, so its weight in the filled states and at the Fermi level can be too high.", "The f shell of La is empty in the free atom, so its count is mixed in from other states, and its weight in the filled states and at the Fermi level depends much on the projection.", "These states are calculated without spin–orbit coupling, which would split Pt 5d."], "structure": {"origin_choice": 2, "cell": {"a": 4.233, "c": 8.445}, "sites": [["La", "2c", 0.25, 0.25, 0.3647], ["Pt", "2a", 0.75, 0.25, 0], ["Ge", "2c", 0.25, 0.25, 0.8451], ["O", "2b", 0.75, 0.25, 0.5]], "relaxed_in": "r²SCAN", "starting_structure": "a guess, made by putting other elements into another crystal's structure, and relaxing or resizing it with learned potentials"}, "values": {"filled_shells": {"La 5d": {"electrons_per_atom": 1.4, "centre_eV": -4.3, "lower_mark_eV": -6.5, "upper_mark_eV": -1.5}, "La 4f": {"electrons_per_atom": 0.2, "centre_eV": -3.51, "lower_mark_eV": -4.8, "upper_mark_eV": -1.0}, "Pt 5d": {"electrons_per_atom": 9.0, "centre_eV": -3.98, "lower_mark_eV": -6.1, "upper_mark_eV": -2.0}, "Ge 4s": {"electrons_per_atom": 1.5, "centre_eV": -8.97, "lower_mark_eV": -10.8, "upper_mark_eV": -2.5}, "Ge 4p": {"electrons_per_atom": 2.8, "centre_eV": -3.64, "lower_mark_eV": -6.1, "upper_mark_eV": -0.8}, "O 2p": {"electrons_per_atom": 4.7, "centre_eV": -4.24, "lower_mark_eV": -5.0, "upper_mark_eV": -3.3}}, "states_at_the_fermi_level_per_eV_per_atom": 0.29, "mean_states_per_eV_per_atom_in_ranges_from_the_fermi_level": {"−1.5 to 0 eV": 0.24, "−0.3 to 0 eV": 0.35, "0 to 0.3 eV": 0.29, "0 to 1.5 eV": 0.37}, "shares_at_the_fermi_level_percent": {"Ge 4p": 36, "Pt 5d": 36, "La 5d": 12, "La 4f": 3, "O 2p": 3, "Ge 4s": 1, "the rest": 9}, "states_at_the_fermi_level_per_eV_per_atom_of_its_element": {"La 5d": 0.14, "La 4f": 0.04, "Pt 5d": 0.41, "Ge 4s": 0.009, "Ge 4p": 0.42, "O 2p": 0.031}}, "ground_state": {"method": "r²SCAN", "program": "our DFT code", "energy_above_hull_meV_per_atom": 7, "magnetic_order": "none"}, "notes_on_the_results": {"notes": ["Within 1.5 eV of the Fermi level the density of states, per eV and atom and averaged over about 0.1 eV, is highest (0.60) at +1.40 eV. Within 1.5 eV of the Fermi level it is lowest (0.093) at −0.80 eV."]}, "run_times": {"this_property": ["Our DFT code, r²SCAN single point with density of states (8 atoms, 405 k-points, 2,048-point k-mesh for the density of states): 14 s on 16 vCPUs (AMD EPYC)."]}}